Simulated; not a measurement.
{"material": "Fm-3m ScS(100) on Fm-3m MgO(100)", "family": "metals on semiconductors and insulators", "design": {"substrate": "MgO", "film": "ScS", "fit": 1}, "method": "One abrupt interface between two stoichiometric slabs in vacuum, at 0 K, with the film strained to the substrate. Indices are on the axes of each space group's standard setting. Each crystal was relaxed beforehand in r²SCAN+rVV10 in VASP. The learned potential PET-MAD ranked its faces and endings, and with D3 chose the arrangement, and but for magnetic metals and some other magnets set the film's thinning and inner displacements and each slab's far face, which DFT holds as they are. r²SCAN+rVV10 in our DFT code (PAW, 480 eV, dipole correction) relaxed up to 6 Å on each side of the interface, and the same atoms of each slab alone, for up to three pairs of endings. The values are those of the pair with the highest work of separation less the cost of its two cuts, which is the potential's less what the bare slabs gain in DFT. Band edges are those of the unstrained bulk crystals in HSE06, plus any spin–orbit shift from r²SCAN in VASP, lined up by the atoms' potentials in each slab's middle, and followed to the interface along any field there.", "check_against_measurements": {"summary": "The barriers were compared with published measurements on 249 pairs, whatever face was measured and with a pair's two barriers related by its measured gap, and were 0.45 eV off for electrons and 0.53 for holes (root mean square), with the largest misses on wide gaps. Their differences between two substrates under one metal beat predicting none, though for electrons only narrowly without the gaps of over 5 eV, but those between two metals on one substrate didn't: they were 0.44 eV off against 0.38, though 70% of those measured at 0.2 eV or more had the right sign. The works were compared with those of 62 pairs, mostly from liquid drops on ceramics or glass and then raised by 28% (the median by which the solid metals' calculated surface energies exceed their liquids' measured surface tensions), and were 0.76 J/m² too high on average, most of all on nitrides, SiC and diamond, and their differences were worse than predicting none (1.04 against 0.54 J/m²). The dipole is unchecked. Where two metals' barriers were calculated to differ by 0.65 eV or more, the measured difference was typically a third of that, so a ranking of metals is the calculation's, and may not hold in real contacts. The 25 electron barriers that were calculated at 0.6 eV or less, with 1.5 eV or more for holes, were 0.5 eV too low on average. About a fifth of the library was added after this comparison: most of its magnets, ordered alloys and semimetals, every crystal of over 24 atoms, and those with Pr, Nd or a noble gas. Eleven electron barriers with those metals, seven of them Cr's, were then 0.77 eV off, or 0.43 without Cr on BN, which was 2.2 eV too low. Three more were stopped unfinished.", "properties": {"electron barrier": {"bar": "missed, with an error in a change of substrate of 0.63 eV, against a bar of 0.40 and 1.31 for predicting no change", "least_change_taken_as_resolved": "0.65 eV"}, "hole barrier": {"bar": "missed, with an error in a change of substrate of 0.80 eV, against a bar of 0.40 and 1.71 for predicting no change", "least_change_taken_as_resolved": "0.8 eV"}}, "failed": {"a barrier's change between two metals on one substrate": "an error of 0.44 eV, against a bar of 0.40 and 0.38 for predicting no change", "work of separation": "an error in a change of 1.04 J/m², against a bar of 0.45 and 0.54 for predicting no change"}}, "warnings": ["Nothing tests how far the two crystals would react in time, or whether this interface could be grown. Other faces, endings or oxygen contents can give very different values."], "caution": "Some of these results are doubtful; see the notes after them.", "substrate": {"formula": "MgO", "space_group": "Fm-3m", "lattice_lengths_A": [4.185, 4.185, 4.185], "face": "(100)", "cells_in_the_ending": 1, "outer_planes_before_relaxing": "MgO, MgO at 2.1 Å", "on_the_relaxed_bare_face": "each element's outermost atom lies at a depth of 0.0 Å for O and 0.0 Å for Mg", "hse06_gap_eV": 6.69, "r2scan_rvv10_gap_without_spin_orbit_coupling_eV": 5.78, "spin_orbit_coupling_included": false, "bare_ionisation_energy_eV": 6.3, "bare_electron_affinity_eV": -0.39}, "film": {"formula": "ScS", "space_group": "Fm-3m", "lattice_lengths_A": [5.205, 5.205, 5.205], "face": "(100)", "cells_in_the_ending": 1, "outer_planes_before_relaxing": "ScS, ScS at 2.6 Å", "on_the_relaxed_bare_face": "each element's outermost atom lies at a depth of 0.0 Å for S and 0.3 Å for Sc", "note": "The lattice lengths are the unstrained crystal's, and the bare levels the strained film's.", "bare_work_function_eV": 2.69}, "fit": "5 cells of ScS(100) on 8 of MgO(100), with [031] along [001], in 70.0 Å² and 194 atoms; the film is strained by +1.7% and +1.7% in the plane and −0.3% along its normal", "values": {"electron_barrier_eV": 2.19, "hole_barrier_eV": 4.51, "work_of_separation_J_per_m2": 0.5, "shortest_distance_across_A": 2.23, "interface_dipole_eV": 0.9}, "standard_errors": {}, "definitions": {"electron_barrier_eV": "The substrate's conduction edge less the Fermi level.", "hole_barrier_eV": "The Fermi level less the substrate's valence edge.", "work_of_separation_J_per_m2": "The energy to part the interface into two relaxed slabs, with the film still strained.", "shortest_distance_across_A": "The shortest distance between an atom of the substrate and one of the film.", "interface_dipole_eV": "How far joining raises the film's levels against the substrate's, from where a common vacuum level puts them."}, "search": ["the learned potential PET-MAD, with D3's dispersion, relaxed 32 placings, and has a work of separation of 0.53 J/m² for this one", "MgO ends, before relaxing and in one cell of its face, in MgO, MgO at 2.1 Å", "ScS ends, before relaxing and in one cell of its face, in ScS, ScS at 2.6 Å"], "other_endings": [], "bonding": "shortest distance across 2.23 Å (Sc–O, the film's atom first); contacts within 1.17 times their covalent radii and 0.7 Å of both atoms' shortest: Sc–O 1.4 per nm² at 2.23 Å, Sc–Mg 5.7 per nm² at 3.40 Å", "structure": {"cell_A": [[5.918, 5.918, 0.0], [-5.918, 5.918, 0.0], [0.0, 0.0, 43.2]], "symbols": "Mg O Mg O Mg O Mg O Mg O Mg O Mg O Mg O Mg O Mg O Mg O Mg O Mg O Mg O Mg O Mg O Mg O Mg O Mg O Mg O Mg O Mg O Mg O Mg O Mg O Mg O Mg O Mg O Mg O Mg O Mg O Mg O Mg O Mg O Mg O Mg O Mg O Mg O Mg O Mg O Mg O Mg O Mg O Mg O Mg O Mg O Mg O Mg O Mg O Mg O Mg O Mg O Mg O Mg O Mg O Mg O Mg O Mg O Mg O Mg O Mg O Mg O Mg O Mg O Mg O Mg O Mg O Mg O Mg O Mg O Mg O Mg O Sc S Sc S Sc S Sc S Sc S Sc S Sc S Sc S Sc S Sc S Sc S Sc S Sc S Sc S Sc S Sc S Sc S Sc S Sc S Sc S Sc S Sc S Sc S Sc S Sc S", "substrate_atoms": 144, "positions_from_the_learned_potential_A": [[2.96, 8.88, 6.52], [-1.48, 4.44, 6.5], [-1.48, 4.44, 8.6], [2.96, 8.88, 8.62], [-0.0, 5.92, 10.7], [-1.48, 4.44, 10.72], [-1.48, 4.44, 12.8], [-2.96, 5.92, 12.8], [-2.96, 2.96, 14.89], [-1.48, 4.44, 14.89], [-1.48, 4.44, 16.98], [-0.0, 2.96, 16.98], [-2.95, 2.96, 19.07], [-1.47, 4.44, 19.07], [-1.46, 4.45, 21.18], [-2.94, 2.96, 21.13], [-2.96, 2.99, 23.21], [-1.5, 4.48, 23.27], [-2.96, 5.92, 6.52], [-1.48, 7.4, 6.5], [-1.48, 7.4, 8.6], [-2.96, 5.92, 8.62], [-0.0, 8.88, 10.7], [-1.48, 7.4, 10.72], [-1.48, 7.4, 12.8], [2.96, 2.96, 12.8], [-2.96, 5.92, 14.89], [-1.48, 7.4, 14.89], [-1.48, 7.4, 16.98], [-0.0, 5.92, 16.98], [-2.96, 5.92, 19.07], [-1.48, 7.4, 19.08], [-1.48, 7.4, 21.18], [-2.95, 5.93, 21.13], [-2.99, 5.92, 23.21], [-1.47, 7.4, 23.23], [5.92, 5.92, 6.52], [1.48, 1.48, 6.5], [1.48, 1.48, 8.6], [5.92, 5.92, 8.62], [2.96, 2.96, 10.7], [1.48, 1.48, 10.72], [1.48, 1.48, 12.8], [0.0, 2.96, 12.8], [0.0, 0.0, 14.89], [1.48, 1.48, 14.89], [1.48, 1.48, 16.98], [-2.96, 5.92, 16.98], [5.91, 5.92, 19.07], [1.48, 1.49, 19.07], [1.47, 1.5, 21.19], [5.91, 5.92, 21.13], [0.0, 11.8, 23.21], [1.44, 1.45, 23.27], [-0.0, 2.96, 6.52], [1.48, 4.44, 6.5], [1.48, 4.44, 8.6], [-0.0, 2.96, 8.62], [2.96, 5.92, 10.7], [1.48, 4.44, 10.72], [1.48, 4.44, 12.8], [0.0, 5.92, 12.8], [-0.0, 2.96, 14.89], [1.48, 4.44, 14.89], [1.48, 4.44, 16.98], [2.96, 2.96, 16.98], [-0.0, 2.96, 19.08], [1.48, 4.44, 19.07], [1.48, 4.44, 21.14], [0.02, 2.99, 21.21], [-0.05, 2.95, 23.4], [1.48, 4.44, 23.79], [-0.0, 5.92, 6.52], [1.48, 7.4, 6.5], [1.48, 7.4, 8.6], [-0.0, 5.92, 8.62], [2.96, 8.88, 10.7], [1.48, 7.4, 10.72], [1.48, 7.4, 12.8], [0.0, 8.88, 12.8], [-0.0, 5.92, 14.89], [1.48, 7.4, 14.89], [1.48, 7.4, 16.98], [2.96, 5.92, 16.98], [0.0, 5.92, 19.08], [1.48, 7.39, 19.08], [1.5, 7.38, 21.18], [0.04, 5.9, 21.21], [-0.01, 5.97, 23.4], [1.52, 7.42, 23.28], [-0.0, 8.88, 6.52], [1.48, 10.36, 6.5], [1.48, 10.36, 8.6], [-0.0, 8.88, 8.62], [-2.96, 5.92, 10.7], [1.48, 10.36, 10.72], [-4.44, 4.44, 12.8], [-5.92, 5.92, 12.8], [-0.0, 8.88, 14.89], [-4.44, 4.44, 14.89], [-4.44, 4.44, 16.98], [-2.96, 2.96, 16.98], [-0.0, 8.87, 19.07], [-4.44, 4.44, 19.06], [-4.44, 4.44, 21.12], [0.0, 8.86, 21.13], [0.04, 8.88, 23.21], [-4.44, 4.44, 23.13], [2.96, 2.96, 6.52], [4.44, 4.44, 6.5], [4.44, 4.44, 8.6], [2.96, 2.96, 8.62], [5.92, 5.92, 10.7], [4.44, 4.44, 10.72], [4.44, 4.44, 12.8], [2.96, 5.92, 12.8], [2.96, 2.96, 14.89], [4.44, 4.44, 14.89], [4.44, 4.44, 16.98], [-0.0, 8.88, 16.98], [-2.96, 8.88, 19.08], [4.43, 4.43, 19.07], [4.42, 4.42, 21.19], [2.93, 2.98, 21.21], [-2.94, 8.82, 23.4], [-1.45, 10.32, 23.27], [2.96, 5.92, 6.52], [4.44, 7.4, 6.5], [4.44, 7.4, 8.6], [2.96, 5.92, 8.62], [-0.0, 2.96, 10.7], [4.44, 7.4, 10.72], [-1.48, 1.48, 12.8], [2.96, 8.88, 12.8], [2.96, 5.92, 14.89], [-1.48, 1.48, 14.89], [4.44, 7.4, 16.98], [5.92, 5.92, 16.98], [2.96, 5.92, 19.08], [-1.48, 1.48, 19.08], [-1.48, 1.48, 21.18], [2.94, 5.89, 21.21], [3.02, 5.93, 23.4], [-1.48, 1.48, 23.23], [-0.88, 9.17, 36.42], [0.3, 6.81, 36.7], [0.3, 6.81, 34.03], [-0.88, 9.17, 33.96], [-0.88, 9.18, 31.42], [0.3, 6.81, 31.42], [0.27, 6.83, 28.81], [-0.89, 9.19, 28.9], [-0.87, 9.23, 26.47], [0.23, 6.78, 26.16], [2.67, 7.99, 36.42], [3.85, 5.62, 36.7], [3.85, 5.62, 34.03], [2.67, 7.99, 33.96], [2.67, 7.99, 31.42], [3.85, 5.63, 31.42], [3.88, 5.65, 28.81], [2.65, 7.98, 28.9], [2.6, 8.0, 26.47], [3.83, 5.69, 26.16], [-2.07, 5.62, 36.42], [-0.88, 3.25, 36.7], [-0.88, 3.26, 34.03], [-2.07, 5.62, 33.96], [-2.07, 5.63, 31.42], [-0.88, 3.26, 31.42], [-0.91, 3.23, 28.81], [-2.06, 5.6, 28.9], [-2.08, 5.55, 26.47], [-0.87, 3.19, 26.16], [1.49, 4.44, 36.42], [-3.25, 7.99, 36.7], [-3.25, 7.99, 34.03], [1.49, 4.44, 33.96], [1.49, 4.44, 31.42], [-3.25, 7.99, 31.42], [-3.22, 7.97, 28.81], [1.48, 4.44, 28.76], [1.48, 4.44, 26.12], [-3.19, 8.0, 26.16], [0.3, 0.89, 36.42], [-4.43, 4.44, 36.7], [-4.43, 4.44, 34.03], [0.3, 0.89, 33.96], [0.3, 0.89, 31.42], [-4.43, 4.44, 31.42], [-4.43, 4.43, 28.78], [0.32, 0.89, 28.9], [0.37, 0.87, 26.47], [1.48, 10.35, 26.15]], "relaxed_positions_A": [[2.96, 8.88, 6.52], [-1.48, 4.44, 6.5], [-1.48, 4.44, 8.6], [2.96, 8.88, 8.62], [-0.0, 5.92, 10.7], [-1.48, 4.44, 10.72], [-1.48, 4.44, 12.8], [-2.96, 5.92, 12.8], [-2.96, 2.96, 14.89], [-1.48, 4.44, 14.89], [-1.48, 4.44, 16.98], [0.0, 2.96, 16.98], [-2.95, 2.96, 19.08], [-1.47, 4.44, 19.09], [-1.46, 4.46, 21.2], [-2.94, 2.96, 21.15], [-2.96, 3.0, 23.22], [-1.5, 4.49, 23.31], [-2.96, 5.92, 6.52], [-1.48, 7.4, 6.5], [-1.48, 7.4, 8.6], [-2.96, 5.92, 8.62], [-0.0, 8.88, 10.7], [-1.48, 7.4, 10.72], [-1.48, 7.4, 12.8], [2.96, 2.96, 12.8], [-2.96, 5.92, 14.89], [-1.48, 7.4, 14.89], [-1.48, 7.4, 16.98], [0.0, 5.92, 16.98], [-2.96, 5.92, 19.08], [-1.48, 7.4, 19.09], [-1.48, 7.4, 21.2], [-2.96, 5.94, 21.15], [-3.0, 5.92, 23.22], [-1.48, 7.4, 23.27], [5.92, 5.92, 6.52], [1.48, 1.48, 6.5], [1.48, 1.48, 8.6], [5.92, 5.92, 8.62], [2.96, 2.96, 10.7], [1.48, 1.48, 10.72], [1.48, 1.48, 12.8], [0.0, 2.96, 12.8], [0.0, 0.0, 14.89], [1.48, 1.48, 14.89], [1.48, 1.48, 16.98], [-2.96, 5.92, 16.98], [5.91, 5.92, 19.08], [1.47, 1.49, 19.09], [1.46, 1.5, 21.2], [5.9, 5.92, 21.15], [-0.0, 11.79, 23.22], [1.43, 1.46, 23.31], [-0.0, 2.96, 6.52], [1.48, 4.44, 6.5], [1.48, 4.44, 8.6], [-0.0, 2.96, 8.62], [2.96, 5.92, 10.7], [1.48, 4.44, 10.72], [1.48, 4.44, 12.8], [0.0, 5.92, 12.8], [0.0, 2.96, 14.89], [1.48, 4.44, 14.89], [1.48, 4.44, 16.98], [2.96, 2.96, 16.98], [-0.0, 2.96, 19.09], [1.48, 4.44, 19.08], [1.48, 4.44, 21.14], [0.02, 2.99, 21.23], [-0.06, 2.94, 23.4], [1.48, 4.44, 23.84], [-0.0, 5.92, 6.52], [1.48, 7.4, 6.5], [1.48, 7.4, 8.6], [-0.0, 5.92, 8.62], [2.96, 8.88, 10.7], [1.48, 7.4, 10.72], [1.48, 7.4, 12.8], [0.0, 8.88, 12.8], [0.0, 5.92, 14.89], [1.48, 7.4, 14.89], [1.48, 7.4, 16.98], [2.96, 5.92, 16.98], [0.0, 5.92, 19.09], [1.48, 7.39, 19.09], [1.5, 7.38, 21.2], [0.03, 5.9, 21.23], [-0.02, 5.98, 23.4], [1.53, 7.42, 23.31], [-0.0, 8.88, 6.52], [1.48, 10.36, 6.5], [1.48, 10.36, 8.6], [-0.0, 8.88, 8.62], [-2.96, 5.92, 10.7], [1.48, 10.36, 10.72], [-4.44, 4.44, 12.8], [-5.92, 5.92, 12.8], [0.0, 8.88, 14.89], [-4.44, 4.44, 14.89], [-4.44, 4.44, 16.98], [-2.96, 2.96, 16.98], [-0.0, 8.87, 19.08], [-4.44, 4.44, 19.07], [-4.44, 4.44, 21.14], [-0.0, 8.86, 21.15], [0.04, 8.87, 23.21], [-4.44, 4.44, 23.15], [2.96, 2.96, 6.52], [4.44, 4.44, 6.5], [4.44, 4.44, 8.6], [2.96, 2.96, 8.62], [5.92, 5.92, 10.7], [4.44, 4.44, 10.72], [4.44, 4.44, 12.8], [2.96, 5.92, 12.8], [2.96, 2.96, 14.89], [4.44, 4.44, 14.89], [4.44, 4.44, 16.98], [0.0, 8.88, 16.98], [-2.96, 8.87, 19.09], [4.43, 4.43, 19.09], [4.42, 4.42, 21.2], [2.92, 2.98, 21.23], [-2.94, 8.82, 23.4], [-1.46, 10.31, 23.31], [2.96, 5.92, 6.52], [4.44, 7.4, 6.5], [4.44, 7.4, 8.6], [2.96, 5.92, 8.62], [-0.0, 2.96, 10.7], [4.44, 7.4, 10.72], [-1.48, 1.48, 12.8], [2.96, 8.88, 12.8], [2.96, 5.92, 14.89], [-1.48, 1.48, 14.89], [4.44, 7.4, 16.98], [5.92, 5.92, 16.98], [2.96, 5.92, 19.09], [-1.48, 1.48, 19.09], [-1.48, 1.48, 21.2], [2.94, 5.88, 21.23], [3.02, 5.93, 23.4], [-1.48, 1.48, 23.27], [-0.89, 9.17, 36.46], [0.3, 6.8, 36.74], [0.3, 6.8, 34.07], [-0.89, 9.17, 34.0], [-0.88, 9.17, 31.47], [0.3, 6.8, 31.47], [0.29, 6.83, 28.82], [-0.89, 9.18, 28.92], [-0.92, 9.26, 26.46], [0.24, 6.8, 26.18], [2.67, 7.98, 36.46], [3.85, 5.62, 36.74], [3.85, 5.62, 34.07], [2.67, 7.98, 34.0], [2.67, 7.99, 31.47], [3.85, 5.62, 31.47], [3.88, 5.63, 28.81], [2.66, 7.98, 28.92], [2.58, 7.95, 26.46], [3.85, 5.68, 26.18], [-2.07, 5.62, 36.46], [-0.88, 3.25, 36.74], [-0.88, 3.25, 34.07], [-2.07, 5.62, 34.0], [-2.07, 5.62, 31.47], [-0.88, 3.25, 31.47], [-0.91, 3.24, 28.82], [-2.06, 5.61, 28.92], [-2.03, 5.54, 26.45], [-0.88, 3.19, 26.19], [1.48, 4.43, 36.46], [-3.25, 7.98, 36.74], [-3.25, 7.99, 34.07], [1.48, 4.43, 34.0], [1.48, 4.44, 31.47], [-3.25, 7.99, 31.47], [-3.24, 7.96, 28.81], [1.48, 4.44, 28.8], [1.48, 4.44, 26.08], [-3.19, 7.99, 26.18], [0.3, 0.88, 36.46], [-4.44, 4.43, 36.74], [-4.43, 4.43, 34.07], [0.3, 0.88, 34.0], [0.3, 0.89, 31.47], [-4.44, 4.44, 31.47], [-4.44, 4.44, 28.83], [0.31, 0.89, 28.92], [0.38, 0.92, 26.46], [1.48, 10.35, 26.2]], "largest_force_eV_per_A": 0.055}, "notes_on_the_results": {"known_limit": "Against measurements of liquid metals on crystals with a gap, this method's works of separation did worse than predicting no change. They are those of ideal, clean faces, and can be many times the measured ones, above all on diamond, SiC and nitrides. Our DFT code often warns that a k-mesh, which is shifted off Γ, lacks the crystal's symmetry. For 107 bulk crystals with that warning, the HSE06 gaps were within 0.1 eV of VASP's. Its effect on the slabs is untested. "}, "run_times": ["structure search with the learned potential PET-MAD and D3 (194 atoms): 219 s on 16 vCPUs (AMD EPYC).", "r²SCAN+rVV10 potentials and edges of a bulk crystal in our DFT code (2 atoms): 6 s on 16 vCPUs (Intel Xeon).", "HSE06 band edges of a bulk crystal in our DFT code (2 atoms): 4 s on 16 vCPUs (AMD EPYC).", "r²SCAN+rVV10 relaxation of a slab in our DFT code, 3 runs (50 to 194 atoms): 18 to 294 s each on 16 vCPUs (AMD EPYC).", "r²SCAN+rVV10 single point of a slab in our DFT code, 3 runs (50 to 194 atoms): 14 to 325 s each on 16 vCPUs (AMD EPYC)."]}